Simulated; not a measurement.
{"material": "Fm-3m LaAs(100) on F-43m GaAs(110)", "family": "junctions of semiconductors and insulators", "design": {"substrate": "GaAs", "film": "LaAs", "fit": 1}, "method": "Our DFT code. r²SCAN+rVV10 with PAW at 480 eV and a dipole correction, on two stoichiometric slabs that meet at one interface, in vacuum. A metal's slab is about 12 Å thick, and another's about 18 to 22 Å, or less in the densest crystals. The learned potential PET-MAD, with D3, thins the strained film, relaxes each slab's far face, and searches the placings of a few stored endings. It moves a magnetic metal, and some other magnets, only as a whole, and those thin as a usual metal does. For up to three pairs of endings, DFT then relaxes up to 6 Å on each side of the interface, with the rest of the film rigid, and the same atoms of each slab alone. The values are those of the pair with the highest work of separation less the cost of its two cuts, which is the potential's less what the bare slabs gain in DFT. Band edges are the unstrained bulk crystals' in HSE06, plus spin–orbit shifts from r²SCAN in VASP where an element is as heavy as Cu (in a magnet, only with Se, Br, Te or I). They are lined up by the atoms' potentials in each slab's middle, and followed to the interface along any field there. Where a metal's carriers enter r²SCAN's own bands, they are read just behind the relaxed atoms. The crystals were relaxed once beforehand in VASP's r²SCAN+rVV10, and PET-MAD ranked their faces.", "check_against_measurements": {"summary": "The valence offsets were compared with published measurements on 103 pairs, whatever face was measured, and the conduction offsets on 40, many of them derived from measured gaps. They were 0.91 and 0.93 eV off (root mean square). Half of the valence offsets were within 0.38 eV, but 19 missed by over 1 eV, and the worst by 3.9 eV. Sorted afterwards, those with a face that is said to be made neutral by a partly filled plane, or with a warning of a field, did no better than predicting no change, and those with a gap of over 6 eV were about 1.2 eV off. The work and the dipole are unchecked. About a fifth of the library was added after this comparison: most of its magnets, ordered alloys and semimetals, every crystal of over 24 atoms, and those with Pr, Nd or a noble gas.", "properties": {"valence offset": {"bar": "missed, with a mean error in a change of 0.92 eV, against a bar of 0.35 and 1.76 for predicting no change", "least_change_taken_as_resolved": "0.95 eV"}, "conduction offset": {"bar": "missed, with a mean error in a change of 0.70 eV, against a bar of 0.35 and 1.42 for predicting no change", "least_change_taken_as_resolved": "0.95 eV"}}}, "known_limit": "Our DFT code often warns that a k-mesh, which is shifted off Γ, lacks the crystal's symmetry. For 107 bulk crystals with that warning, the HSE06 gaps were within 0.1 eV of VASP's. Its effect on the slabs is untested.", "no_result": "LaAs has no gap in HSE06 with spin–orbit coupling.", "run_times": ["structure search with the learned potential PET-MAD and D3 (216 atoms): 362 s on 16 vCPUs (AMD EPYC).", "r²SCAN+rVV10 potentials and edges of a bulk crystal in our DFT code, 2 runs (2 atoms): 5 to 9 s each on 16 vCPUs (AMD EPYC, Intel Xeon).", "HSE06 band edges of a bulk crystal in our DFT code, 2 runs (2 atoms): 5 to 11 s each on 16 vCPUs (AMD EPYC, Intel Xeon)."]}